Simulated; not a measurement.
{"material": "amorphous Ge₃₇Se₆₃", "family": "chalcogenide glasses", "design": {"Ge": 37, "As": 0, "Sb": 0, "Si": 0, "Ga": 0, "chalcogens": {"Se": 100}}, "nominal_atomic_percent": {"Ge": 37, "Se": 63.0}, "method": "One small cell of this glass, which a learned potential quenched from the melt. r²SCAN-D3 in the DFT code relaxed the atoms without spin, in a cell whose volume the potential had set, and HSE06 was run on the result. A gap lies between a cell's highest filled and lowest empty levels at Γ. The gap without tail states leaves about four orbitals per hundred atoms out of each band. The formation energy is from the elements' crystals, with no correction. The quench is many orders of magnitude faster than any real melt's, and the glass has no hydrogen or pores, so a deposited film may be denser or lighter. This composition may crystallise or unmix when it is really melted. In tests r²SCAN-D3 lowered the potential's resting cells by 20 to 75 meV/atom, so the potential's structures are approximate.", "check_against_measurements": "None of these values has been checked against measurements.", "atoms_in_the_cell": {"Ge": 30, "Se": 51}, "shows_crystalline_order": false, "formation_energy_ev_per_atom": -0.191, "r2scan_gap_ev": 1.143, "r2scan_gap_without_tail_states_ev": 1.675, "hse06_gap_ev": 1.607, "hse06_gap_without_tail_states_ev": 2.212, "relaxation": {"converged": true, "steps": 14, "energy_change_ev": -1.835, "largest_force_left_ev_per_angstrom": 0.035}, "structure_from_the_learned_potential": {"cubic_cell_side_angstrom": 13.484, "positions_angstrom": {"Ge": [[9.353, 13.355, 6.548], [1.789, 2.431, 0.442], [0.006, 3.836, 9.106], [7.423, 8.247, 0.958], [6.133, 10.317, 11.734], [0.766, 6.139, 6.453], [12.678, 1.404, 1.735], [11.528, 0.665, 9.48], [5.748, 10.763, 5.788], [2.502, 4.794, 3.75], [1.549, 8.395, 3.852], [8.42, 6.085, 6.653], [5.993, 11.214, 1.316], [13.443, 9.812, 1.022], [7.967, 3.168, 5.679], [7.613, 9.613, 7.133], [11.045, 13.157, 3.47], [2.969, 3.491, 7.144], [7.708, 8.386, 9.326], [6.531, 0.378, 4.145], [8.798, 11.549, 9.86], [0.628, 11.628, 2.605], [3.466, 3.328, 10.781], [0.669, 11.295, 9.425], [8.114, 4.529, 0.662], [12.873, 8.698, 11.739], [5.059, 3.492, 0.661], [3.238, 11.145, 7.715], [10.423, 6.501, 0.27], [7.158, 3.864, 11.039]], "Se": [[8.609, 8.154, 5.515], [4.172, 9.171, 6.794], [3.223, 1.454, 12.276], [13.198, 7.876, 2.408], [3.48, 6.96, 3.788], [8.499, 5.979, 12.267], [5.864, 0.012, 1.798], [4.985, 4.873, 11.916], [9.566, 11.137, 7.6], [0.926, 2.326, 7.528], [4.767, 12.746, 6.936], [8.899, 12.457, 4.308], [11.497, 2.973, 10.083], [12.537, 11.611, 4.432], [2.574, 4.567, 1.277], [5.83, 8.165, 10.796], [9.614, 0.051, 10.797], [6.426, 11.789, 9.897], [6.3, 5.338, 1.898], [4.316, 10.82, 13.16], [7.708, 1.4, 7.318], [1.481, 4.624, 10.825], [11.549, 10.147, 13.055], [6.412, 4.92, 6.161], [3.671, 3.027, 4.879], [1.473, 9.186, 12.767], [12.879, 9.263, 9.44], [13.374, 13.161, 10.658], [9.753, 8.174, 1.811], [11.272, 13.079, 1.12], [11.629, 1.958, 3.791], [2.943, 5.85, 7.376], [4.538, 2.645, 8.766], [7.721, 2.424, 3.47], [11.544, 0.634, 7.074], [13.001, 2.845, 13.401], [6.25, 9.508, 2.888], [2.96, 10.972, 10.058], [9.4, 9.416, 10.692], [0.502, 8.447, 5.99], [7.902, 10.734, 13.369], [8.709, 6.24, 8.998], [0.265, 4.811, 4.527], [12.28, 6.424, 12.222], [12.592, 5.797, 8.099], [2.576, 10.523, 3.441], [7.554, 2.469, 13.1], [9.971, 4.434, 5.872], [10.256, 4.538, 1.637], [1.043, 11.794, 7.131], [1.454, 0.728, 2.226]]}}, "structure_relaxed_by_dft": {"cubic_cell_side_angstrom": 13.484, "positions_angstrom": {"Ge": [[9.393, 0.02, 6.692], [2.244, 2.24, 0.877], [0.144, 3.776, 9.18], [7.08, 8.142, 0.813], [5.901, 10.642, 11.772], [0.772, 6.008, 6.468], [12.848, 1.068, 1.671], [11.614, 0.671, 9.553], [5.622, 11.233, 5.552], [2.685, 4.749, 3.754], [1.634, 8.181, 3.883], [8.208, 6.287, 6.675], [5.901, 11.244, 1.406], [0.191, 9.496, 0.873], [7.986, 3.372, 5.587], [7.24, 9.956, 7.149], [11.056, 12.971, 3.412], [3.097, 3.451, 7.187], [7.48, 8.648, 9.33], [6.605, 0.361, 4.278], [8.637, 11.767, 9.993], [0.546, 11.196, 2.575], [3.563, 3.33, 10.876], [0.589, 11.269, 9.246], [8.262, 4.49, 0.825], [12.823, 8.767, 11.591], [5.17, 3.634, 0.836], [3.167, 11.159, 7.565], [10.348, 6.504, 0.029], [7.393, 3.74, 11.2]], "Se": [[8.233, 8.383, 5.604], [4.269, 9.325, 6.576], [3.402, 1.491, 12.286], [13.479, 7.545, 2.265], [3.652, 6.914, 3.892], [8.276, 5.942, 12.31], [5.696, 0.006, 2.044], [5.102, 4.848, 11.992], [9.435, 11.356, 7.789], [1.068, 2.278, 7.611], [4.492, 12.962, 6.874], [8.978, 12.473, 4.533], [11.662, 2.933, 10.235], [12.121, 10.947, 3.996], [2.781, 4.687, 1.343], [5.609, 8.49, 10.806], [9.624, 0.239, 10.814], [6.306, 12.195, 9.982], [6.492, 5.503, 2.02], [4.13, 11.065, 13.261], [7.834, 1.662, 7.346], [1.632, 4.7, 10.804], [11.744, 10.161, 13.13], [6.308, 4.958, 6.121], [3.745, 2.883, 4.911], [1.537, 8.916, 12.46], [12.646, 9.369, 9.318], [0.036, 13.178, 10.542], [9.49, 8.088, 1.521], [10.929, 13.261, 1.074], [12.11, 1.535, 3.935], [2.934, 5.779, 7.389], [4.677, 2.738, 8.829], [7.799, 2.376, 3.496], [11.656, 0.565, 7.131], [13.409, 2.755, 0.2], [6.325, 9.476, 2.874], [2.798, 10.735, 9.881], [9.195, 9.605, 10.746], [0.56, 8.28, 6.01], [7.695, 10.897, 13.318], [8.388, 6.474, 9.035], [0.419, 4.723, 4.467], [12.043, 6.511, 11.862], [12.622, 5.644, 8.121], [2.486, 10.371, 3.641], [7.782, 2.428, 13.3], [9.863, 4.782, 5.827], [10.565, 4.521, 1.343], [0.918, 11.679, 6.948], [1.412, 13.307, 1.985]]}}, "run_times": ["a learned potential's quench at 0.5 K/ps in LAMMPS, 4 melts to a run, 4 runs (400 atoms): 7,425 to 7,541 s each on 4 vCPUs (AMD EPYC).", "a learned potential's quench of 6 small cells in LAMMPS (81 atoms): 275 s on 4 vCPUs (Intel Xeon).", "r²SCAN-D3 relaxation, 6 runs (81 atoms): 358 to 1,058 s each on 16 vCPUs (Intel Xeon).", "r²SCAN-D3 single point, 6 runs (81 atoms): 15 to 117 s each on 16 vCPUs (Intel Xeon).", "HSE06 single point, 6 runs (81 atoms): 202 to 985 s each on 16 vCPUs (Intel Xeon)."]}